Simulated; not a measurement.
{"formula": "Ca3La3Ni4", "space_group": "Amm2", "property": "Bader charges", "method": {"name": "r²SCAN, with Bader's analysis of the density", "program": "our DFT code", "known_error": "In our tests on over 100 crystals, our DFT code's and VASP's mean charges of an element differed by 0.01 e in the median, and by about 0.3 e at most, in perchlorates, where our DFT code's match a calculation with all the electrons."}, "notes": ["Sites are numbered by element in the order of the structure's list, and are given only where an element's atoms differ by 0.05 e or more.", "A Bader charge is not an oxidation state: in a salt it's usually smaller, and in an alloy it also counts how the atoms share the space.", "Our own script averages the atoms' charges, and gives any maximum of the density on a bond between two like atoms of a non-metal or metalloid to those atoms.", "Electrons between the atoms, as in an electride, count as an atom's unless the density has a maximum there."], "caution": "Some of these results are doubtful; see the notes after them.", "structure": {"cell": {"a": 4.097, "b": 10.763, "c": 11.307}, "sites": [["Ca", "2a", 0, 0, 0], ["Ca", "4e", 0.5, 0.2454, 0.0831], ["La", "2a", 0, 0, 0.6774], ["La", "4d", 0, 0.1655, 0.3338], ["Ni", "2b", 0.5, 0, 0.2306], ["Ni", "2b", 0.5, 0, 0.4475], ["Ni", "4e", 0.5, 0.1137, 0.8263]], "relaxed_in": "r²SCAN", "starting_structure": "a guess, made by putting other elements into a known structure and scaling its cell"}, "values": {"mean_charges_e": {"Ca": null, "La": 0.96, "Ni": -1.46}, "charges_of_unlike_sites_e": {"Ni1": -1.49, "Ni2": -1.37, "Ni3": -1.48}, "mean_basin_volumes_Å3": {"Ca": 17.4, "La": 27.3, "Ni": 27.4}, "electrons_outside_the_atoms_per_formula_unit": null}, "ground_state": {"method": "r²SCAN", "program": "our DFT code", "energy_above_hull_meV_per_atom": 79, "magnetic_order": "none"}, "notes_on_the_results": {"notes": ["The density has maxima away from the nuclei, whose 0.39 electrons per formula unit belong to no atom.", "Some are so faint that a small change of the density could remove them. Ca has +1.11 e with them and about +0.98 without, so its charge is not settled.", "The basins leave out 2% of the cell, where the density is under 0.001 electrons per bohr³ or belongs to no atom."]}, "run_times": {"this_property": ["Our DFT code, r²SCAN single point with Bader charges (10 atoms, 350 k-points): 91 s on 4 vCPUs (AMD EPYC)."]}}